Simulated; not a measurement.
{"material": "Fm-3m Ni(100) on P2₁3 RuSi(100)", "family": "metals on semiconductors and insulators", "design": {"substrate": "RuSi", "film": "Ni", "fit": 1}, "method": "One abrupt interface between two stoichiometric slabs in vacuum, at 0 K, with the film strained to the substrate. Indices are on the axes of each space group's standard setting. Each crystal was relaxed beforehand in r²SCAN+rVV10 in VASP. The learned potential PET-MAD ranked its faces and endings, and with D3 chose the arrangement, and but for magnetic metals and some other magnets set the film's thinning and inner displacements and each slab's far face, which DFT holds as they are. r²SCAN+rVV10 in our DFT code (PAW, 480 eV, dipole correction) relaxed up to 6 Å on each side of the interface, and the same atoms of each slab alone, for up to three pairs of endings. The values are those of the pair with the highest work of separation less the cost of its two cuts, which is the potential's less what the bare slabs gain in DFT. Band edges are those of the unstrained bulk crystals in HSE06, plus any spin–orbit shift from r²SCAN in VASP, lined up by the atoms' potentials in each slab's middle, and followed to the interface along any field there.", "check_against_measurements": {"summary": "The barriers were compared with published measurements on 249 pairs, whatever face was measured and with a pair's two barriers related by its measured gap, and were 0.45 eV off for electrons and 0.53 for holes (root mean square), with the largest misses on wide gaps. Their differences between two substrates under one metal beat predicting none, though for electrons only narrowly without the gaps of over 5 eV, but those between two metals on one substrate didn't: they were 0.44 eV off against 0.38, though 70% of those measured at 0.2 eV or more had the right sign. The works were compared with those of 62 pairs, mostly from liquid drops on ceramics or glass and then raised by 28% (the median by which the solid metals' calculated surface energies exceed their liquids' measured surface tensions), and were 0.76 J/m² too high on average, most of all on nitrides, SiC and diamond, and their differences were worse than predicting none (1.04 against 0.54 J/m²). The dipole is unchecked. Where two metals' barriers were calculated to differ by 0.65 eV or more, the measured difference was typically a third of that, so a ranking of metals is the calculation's, and may not hold in real contacts. The 25 electron barriers that were calculated at 0.6 eV or less, with 1.5 eV or more for holes, were 0.5 eV too low on average. About a fifth of the library was added after this comparison: most of its magnets, ordered alloys and semimetals, every crystal of over 24 atoms, and those with Pr, Nd or a noble gas. Eleven electron barriers with those metals, seven of them Cr's, were then 0.77 eV off, or 0.43 without Cr on BN, which was 2.2 eV too low. Three more were stopped unfinished.", "properties": {"electron barrier": {"bar": "missed, with an error in a change of substrate of 0.63 eV, against a bar of 0.40 and 1.31 for predicting no change", "least_change_taken_as_resolved": "0.65 eV"}, "hole barrier": {"bar": "missed, with an error in a change of substrate of 0.80 eV, against a bar of 0.40 and 1.71 for predicting no change", "least_change_taken_as_resolved": "0.8 eV"}}, "failed": {"a barrier's change between two metals on one substrate": "an error of 0.44 eV, against a bar of 0.40 and 0.38 for predicting no change", "work of separation": "an error in a change of 1.04 J/m², against a bar of 0.45 and 0.54 for predicting no change"}}, "known_limit": "Against measurements of liquid metals on crystals with a gap, this method's works of separation did worse than predicting no change. They are those of ideal, clean faces, and can be many times the measured ones, above all on diamond, SiC and nitrides.", "warnings": ["Nothing tests how far the two crystals would react in time, or whether this interface could be grown. Other faces, endings or oxygen contents can give very different values."], "caution": "Some of these results are doubtful; see the notes after them.", "substrate": {"formula": "RuSi", "space_group": "P2_13", "lattice_lengths_A": [4.701, 4.701, 4.701], "face": "(100)", "cells_in_the_ending": 1, "outer_planes_before_relaxing": "RuSi, RuSi at 1.1 Å, RuSi at 2.4 Å", "on_the_relaxed_bare_face": "each element's outermost atom lies at a depth of 0.0 Å for Ru and 0.0 Å for Si", "hse06_gap_eV": 0.7, "r2scan_rvv10_gap_without_spin_orbit_coupling_eV": 0.3, "spin_orbit_coupling_included": true, "bare_ionisation_energy_eV": 4.97, "bare_electron_affinity_eV": 4.27}, "film": {"formula": "Ni", "space_group": "Fm-3m", "lattice_lengths_A": [3.469, 3.469, 3.469], "face": "(100)", "cells_in_the_ending": 1, "outer_planes_before_relaxing": "Ni, Ni at 1.7 Å", "note": "The lattice lengths are the unstrained crystal's, and the bare levels the strained film's.", "bare_work_function_eV": 5.18}, "fit": "4 cells of Ni(100) on 1 of RuSi(100), with [01-1] along [010], in 22.1 Å² and 68 atoms; the film is strained by −4.2% and −4.2% in the plane and +4.6% along its normal", "values": {"electron_barrier_eV": 0.43, "hole_barrier_eV": 0.27, "work_of_separation_J_per_m2": 4.32, "shortest_distance_across_A": 2.25, "interface_dipole_eV": 0.48}, "standard_errors": {"electron_barrier_eV": 0.2, "hole_barrier_eV": 0.2, "interface_dipole_eV": 0.2}, "definitions": {"electron_barrier_eV": "The substrate's conduction edge less the Fermi level.", "hole_barrier_eV": "The Fermi level less the substrate's valence edge.", "work_of_separation_J_per_m2": "The energy to part the interface into two relaxed slabs, with the film still strained.", "shortest_distance_across_A": "The shortest distance between an atom of the substrate and one of the film.", "interface_dipole_eV": "How far joining raises the film's levels against the substrate's, from where a common vacuum level puts them.", "standard_errors": "Rough allowances for tied endings, a field in a slab, charge in r²SCAN's bands or a semimetal's gap on the k-mesh. They aren't statistical, and leave out the method's own error."}, "search": ["the learned potential PET-MAD, with D3's dispersion, relaxed 32 placings, and has a work of separation of 4.93 J/m² for this one", "RuSi ends, before relaxing and in one cell of its face, in RuSi, RuSi at 1.1 Å, RuSi at 2.4 Å", "in the search, ferromagnetic Ni kept its bulk's structure throughout"], "other_endings": [], "bonding": "shortest distance across 2.25 Å (Ni–Si, the film's atom first); contacts within 1.17 times their covalent radii and 0.7 Å of both atoms' shortest: Ni–Si 18.1 per nm² at 2.25–2.58 Å, Ni–Ru 27.1 per nm² at 2.43–2.95 Å", "structure": {"cell_A": [[4.701, 0.0, 0.0], [0.0, 4.701, 0.0], [0.0, 0.0, 48.0]], "symbols": "Ru Si Si Ru Ru Si Si Ru Ru Si Si Ru Ru Si Si Ru Ru Si Si Ru Ru Si Si Ru Ru Si Si Ru Ru Si Si Ru Ru Si Si Ru Ru Si Si Ru Ni Ni Ni Ni Ni Ni Ni Ni Ni Ni Ni Ni Ni Ni Ni Ni Ni Ni Ni Ni Ni Ni Ni Ni Ni Ni Ni Ni", "substrate_atoms": 40, "positions_from_the_learned_potential_A": [[0.49, 2.01, 6.79], [2.88, 2.8, 6.82], [0.42, 4.34, 7.52], [2.85, 0.48, 7.67], [1.84, 2.91, 9.0], [4.28, 1.94, 9.01], [1.95, 0.43, 9.88], [4.15, 4.15, 10.02], [0.55, 1.79, 11.24], [2.77, 2.77, 11.39], [0.41, 4.29, 12.21], [2.92, 0.56, 12.37], [1.79, 2.92, 13.59], [4.29, 1.94, 13.74], [1.94, 0.41, 14.56], [4.14, 4.14, 14.72], [0.56, 1.79, 15.94], [2.76, 2.76, 16.09], [0.41, 4.29, 16.92], [2.92, 0.56, 17.07], [1.79, 2.92, 18.29], [4.29, 1.94, 18.44], [1.94, 0.41, 19.27], [4.14, 4.14, 19.42], [0.56, 1.79, 20.64], [2.76, 2.76, 20.79], [0.41, 4.29, 21.62], [2.92, 0.56, 21.77], [1.79, 2.92, 22.99], [4.29, 1.94, 23.14], [1.94, 0.42, 23.96], [4.15, 4.13, 24.1], [0.58, 1.8, 25.33], [2.77, 2.8, 25.52], [0.48, 4.25, 26.26], [2.88, 0.58, 26.35], [1.78, 2.78, 27.78], [4.17, 1.93, 28.29], [1.82, 0.38, 28.49], [4.2, 4.29, 28.49], [3.01, 0.91, 41.21], [4.19, 4.44, 39.4], [3.01, 0.91, 37.58], [4.19, 4.44, 35.77], [3.01, 0.91, 33.96], [4.19, 4.44, 32.14], [3.01, 0.91, 30.33], [0.66, 0.91, 41.21], [1.84, 4.44, 39.4], [0.66, 0.91, 37.58], [1.84, 4.44, 35.77], [0.66, 0.91, 33.96], [1.84, 4.44, 32.14], [0.66, 0.91, 30.33], [3.01, 3.26, 41.21], [4.19, 2.09, 39.4], [3.01, 3.26, 37.58], [4.19, 2.09, 35.77], [3.01, 3.26, 33.96], [4.19, 2.09, 32.14], [3.01, 3.26, 30.33], [0.66, 3.26, 41.21], [1.84, 2.09, 39.4], [0.66, 3.26, 37.58], [1.84, 2.09, 35.77], [0.66, 3.26, 33.96], [1.84, 2.09, 32.14], [0.66, 3.26, 30.33]], "relaxed_positions_A": [[0.49, 2.01, 6.79], [2.88, 2.8, 6.82], [0.42, 4.34, 7.52], [2.85, 0.48, 7.67], [1.84, 2.91, 9.0], [4.28, 1.94, 9.01], [1.95, 0.43, 9.88], [4.15, 4.15, 10.02], [0.55, 1.79, 11.24], [2.77, 2.77, 11.39], [0.41, 4.29, 12.21], [2.92, 0.56, 12.37], [1.79, 2.92, 13.59], [4.29, 1.94, 13.74], [1.94, 0.41, 14.56], [4.14, 4.14, 14.72], [0.56, 1.79, 15.94], [2.76, 2.76, 16.09], [0.41, 4.29, 16.92], [2.92, 0.56, 17.07], [1.79, 2.92, 18.29], [4.29, 1.94, 18.44], [1.94, 0.41, 19.27], [4.14, 4.14, 19.42], [0.56, 1.79, 20.64], [2.76, 2.76, 20.79], [0.41, 4.29, 21.62], [2.92, 0.56, 21.77], [1.79, 2.92, 22.99], [4.29, 1.94, 23.14], [1.93, 0.41, 23.97], [4.14, 4.13, 24.09], [0.56, 1.78, 25.31], [2.76, 2.79, 25.51], [0.47, 4.25, 26.26], [2.89, 0.57, 26.36], [1.76, 2.78, 27.75], [4.15, 1.9, 28.24], [1.82, 0.35, 28.51], [4.2, 4.26, 28.52], [3.01, 0.91, 41.22], [4.19, 4.44, 39.41], [3.01, 0.91, 37.6], [4.19, 4.44, 35.78], [3.02, 0.92, 33.97], [4.19, 4.45, 32.15], [3.01, 0.94, 30.34], [0.66, 0.91, 41.22], [1.84, 4.44, 39.41], [0.66, 0.91, 37.6], [1.84, 4.44, 35.78], [0.66, 0.91, 33.96], [1.84, 4.44, 32.17], [0.66, 1.0, 30.33], [3.01, 3.27, 41.22], [4.19, 2.09, 39.41], [3.01, 3.27, 37.6], [4.19, 2.09, 35.78], [3.01, 3.27, 33.97], [4.19, 2.1, 32.18], [3.0, 3.24, 30.38], [0.66, 3.27, 41.22], [1.84, 2.09, 39.41], [0.66, 3.27, 37.6], [1.84, 2.09, 35.78], [0.66, 3.27, 33.97], [1.84, 2.08, 32.17], [0.7, 3.29, 30.39]], "largest_force_eV_per_A": 0.053}, "notes_on_the_results": {"warnings": ["Alone, the slab of RuSi has states deep in its gap, as a face that isn't fully reconstructed does. Its bare levels, the dipole and the work may therefore be far from a real surface's, and so may the line-up where the crystals hardly bond.", "The Fermi level has reached r²SCAN's own valence band, whose carriers hold it back, so the barriers are less sure. The edges are read just behind the relaxed atoms."]}, "run_times": ["structure search with the learned potential PET-MAD and D3 (68 atoms): 73 s on 16 vCPUs (Intel Xeon).", "r²SCAN+rVV10 potentials and edges of a bulk crystal in our DFT code (8 atoms): 6 s on 16 vCPUs (AMD EPYC).", "HSE06 band edges of a bulk crystal in our DFT code (8 atoms): 9 s on 16 vCPUs (AMD EPYC).", "r²SCAN+rVV10 relaxation of a slab in our DFT code, 3 runs (28 to 68 atoms): 31 to 630 s each on 16 vCPUs (AMD EPYC).", "r²SCAN+rVV10 single point of a slab in our DFT code (68 atoms): 387 s on 60 vCPUs (AMD EPYC).", "r²SCAN+rVV10 single point of a slab in our DFT code, 2 runs (28 to 40 atoms): 18 to 46 s each on 16 vCPUs (AMD EPYC)."]}